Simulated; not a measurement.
{"formula": "CsHgPo", "space_group": "Immm", "property": "Bader charges", "method": {"name": "r²SCAN+rVV10, with Bader's analysis of the density", "program": "our DFT code", "known_error": "In our tests on over 100 crystals, our DFT code's and VASP's mean charges of an element differed by 0.01 e in the median, and by about 0.3 e at most, in perchlorates, where our DFT code's match a calculation with all the electrons."}, "notes": ["A Bader charge is not an oxidation state: in a salt it's usually smaller, and in an alloy it also counts how the atoms share the space.", "Our own script averages the atoms' charges, and gives any maximum of the density on a bond between two like atoms of a non-metal or metalloid to those atoms.", "Electrons between the atoms, as in an electride, count as an atom's unless the density has a maximum there.", "The values leave out spin–orbit coupling.", "The remaining notes are on the crystal's structure and ground state.", "Nearly all the compounds of Po from which the hull is built are copies of like elements' compounds, so a missing competing phase is likelier than usual.", "The ground state's two gaps alone don't show whether spin–orbit coupling has inverted the bands."], "caution": "The crystal's structure or ground state is in some doubt; see the notes after the results.", "values": {"mean_charges_e": {"Cs": 0.75, "Hg": -0.1, "Po": -0.64}, "mean_basin_volumes_Å3": {"Cs": 39.1, "Hg": 34.0, "Po": 52.6}}, "structure": {"cell": {"a": 4.845, "b": 9.908, "c": 10.479}, "sites": [["Cs", "4g", 0, 0.2285, 0], ["Hg", "4i", 0, 0, 0.3683], ["Po", "4j", 0.5, 0, 0.2079]], "relaxed_in": "r²SCAN+rVV10", "starting_structure": "a guess, made by putting other elements into another crystal's structure, with its cell estimated from like compounds, by learned potentials and a fit to DFT's volumes"}, "ground_state": {"method": "r²SCAN+rVV10", "program": "our DFT code", "energy_above_hull_meV_per_atom": 0, "magnetic_order": "none"}, "notes_on_the_results": {"notes": ["The remaining notes are on the crystal's structure and ground state.", "The ground state's bands, in r²SCAN+rVV10, touch or overlap only slightly, and that functional can close a real gap."]}, "run_times": {"this_property": ["Our DFT code, r²SCAN+rVV10 single point with Bader charges (6 atoms, 375 k-points): 42 s on 4 vCPUs (Intel Xeon)."]}}